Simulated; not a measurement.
{"title": "Diffusion of Ru through ordered Ti₂CN, as an interstitial", "series": ["Guests in ordered Ti₂CN, between the sites", "Ru in conducting nitrides, between the sites"], "method": "Plane-wave PAW DFT in our DFT code, in a neutral periodic cell of the ideal crystal, of fixed size, at 0 K, with no zero-point energy or spin–orbit coupling. The learned potential PET-OMat-S 1.0 proposed starting structures, and gives none of the values. r²SCAN relaxed them with quicker settings: a 2×2×2 k-mesh, a smearing of 0.2 eV, coarser grids, larger cores for a host's late metals, and plane waves that fade out around 390 eV. r²SCAN's energies are single points at those structures, on a 6×6×6 mesh (interpolated from a coarser one) with that cutoff at 510 eV and a search for lower electronic and magnetic states, and are extrapolated from a smearing of 0.1 eV to none. PBEsol, RPBE and optB86b-vdW gave single points on the coarse mesh, with spin only where r²SCAN has moments and with those structures stretched to each one's own lattice, and take r²SCAN's correction for the mesh. HSE06 did likewise at r²SCAN's lattice, for r²SCAN's lowest form and highest saddle alone, though a hybrid on so coarse a mesh is unreliable in a conductor.", "search": "The potential found 17 forms and tried 64 paths between them. r²SCAN then made 25 relaxations, screened the saddles that could matter by single points, and made 18 climbing-image elastic bands, from bent starts. No saddle's vibrations were calculated. The search lets the guest push out a host atom that stays near, but adds no other defect to the ideal crystal. This is diffusion through the perfect lattice, while in a real film grain boundaries are often much faster.", "definitions": "The migration barrier is the highest saddle of the lowest path found on which the guest can travel without end, over the defect's lowest form. The highest saddle over the guest's own element is the solution energy plus the barrier. The guest comes from hexagonal close-packed Ru. The host's formation energy takes its carbon from diamond. A relaxation volume is by how much the defect would swell the crystal at a fixed shape (which the bulk modulus also assumes), and directions are on the conventional cell's three axes.", "known_errors": "Interstitials' barriers in compounds haven't been checked against measurements. In tests, a final mesh 1.6 times as dense moved 9 barriers by 0.01 eV on average (0.4% of their size, and 0.03 eV at most), and 21 vacancies' formation energies by 0.03 eV on average (1.4% of their size, and 0.13 eV at most). Cells of twice the size moved 14 barriers by 0.09 eV on average (3.0% of their size, and 0.39 eV at most), and 12 vacancies' formation energies by 0.07 eV on average (2.3% of their size, and 0.29 eV at most). VASP in our DFT code's place moved 7 barriers by 0.01 eV on average (0.3% of their size, and 0.02 eV at most), and 4 vacancies' formation energies by 0.01 eV on average (0.3% of their size, and 0.02 eV at most). The search can miss a lower path or form. Of 53 routes that a test searched again, twice as hard and with other potentials, 4 ended with a saddle or a resting form over 0.1 eV lower, and 2 with one that much higher, by up to 23% of the barrier. ", "host": {"name": "ordered Ti₂CN", "structure": "rock salt with C and N in the γ-LiFeO₂ order, as a model of the random alloy", "space_group": "I4_1/amd (141)", "r²SCAN lattice constants, Å": [4.272, 4.272, 8.582], "r²SCAN bulk modulus, GPa": 280, "supercell": "128 sites, at least 12.08 Å from their images", "formation energy, eV per atom": {"r²SCAN": -1.54, "PBEsol": -1.47, "RPBE": -1.24, "optB86b-vdW": -1.49}, "r²SCAN mean Bader charges, e": {"Ti": 1.83, "C": -1.9, "N": -1.76}}, "values": {"migration barrier, eV": {"r²SCAN": 0.79, "PBEsol": 0.8, "RPBE": 0.72, "optB86b-vdW": 0.75, "HSE06": 0.84}, "solution energy, eV": {"r²SCAN": 8.89, "PBEsol": 8.9, "RPBE": 8.35, "optB86b-vdW": 8.81}, "highest saddle over the guest's own element, eV": {"r²SCAN": 9.68, "PBEsol": 9.71, "RPBE": 9.07, "optB86b-vdW": 9.56}, "directions": "That barrier is for travel along [1 0 0] or any equivalent.", "migration barrier in all three dimensions, eV": {"r²SCAN": 0.98, "PBEsol": 0.99, "RPBE": 0.97, "optB86b-vdW": 0.93}, "agreement": "r²SCAN, PBEsol, RPBE and optB86b-vdW put the migration barrier from 0.72 to 0.80 eV, a spread of 10% of r²SCAN's value."}, "rates": {"about": "Each is log₁₀ of a rate in s⁻¹, as ν exp(−E/kT) with that functional's energy. ν is 4.8 THz, the frequency in a sine-shaped well of the limiting hop's r²SCAN height, length and mass. That leaves out the entropy and the number of equivalent hops, which can add two or more decades, and an error of 0.1 eV is 0.75 decades at 400 °C.", "one interstitial's passages over the highest saddle": {"100 °C": {"r²SCAN": 2.0, "PBEsol": 1.9, "RPBE": 3.0, "optB86b-vdW": 2.5}, "400 °C": {"r²SCAN": 6.7, "PBEsol": 6.7, "RPBE": 7.3, "optB86b-vdW": 7.1}, "800 °C": {"r²SCAN": 8.9, "PBEsol": 8.9, "RPBE": 9.3, "optB86b-vdW": 9.2}}}, "the lowest form, in r²SCAN": {"form": "The guest lies off the sites, 1.07 Å from the nearest. Empty or shared site: Ti (1.1 Å from the guest). An atom of Ti (2.0 Å from the guest) lies off the sites, 1.89 Å from an atom of N.", "guest's nearest atoms' distances, Å": {"C": [1.92, 2.0], "N": [1.92], "Ti": [2.03, 2.38, 2.46]}, "guest's Bader charge, e": 0.1, "guest's Bader volume, Å³": 12.6, "guest's moment, μB": 0.0, "relaxation volume, Å³": 24.2, "atoms around the guest (x y z from it, Å)": "C 0.47 0.73 -1.71; N 0.51 -1.70 0.74; C -1.75 0.72 0.66; Ti 0.85 1.34 1.27; Ti 0.55 -1.57 -1.70; Ti -1.80 -1.52 0.74; Ti -1.75 0.78 -1.60; N -1.68 -1.47 -1.54; C 2.71 0.78 0.73; Ti 2.59 -1.42 0.70; Ti 2.59 0.72 -1.44; N 0.49 0.72 3.02; N 0.49 3.09 0.66; Ti 0.47 -1.44 2.84; Ti 0.48 2.85 -1.51; N 2.61 -1.44 -1.50; Ti -1.69 0.72 2.80; Ti -1.68 2.87 0.69"}, "the highest saddle, in r²SCAN": {"on a hop in which": "the guest moves 1.26 Å", "guest's nearest atoms' distances, Å": {"N": [1.86, 2.19], "C": [2.14, 2.14], "Ti": [2.2, 2.21, 2.23]}, "guest's Bader charge, e": 0.17, "guest's Bader volume, Å³": 12.3, "guest's moment, μB": 0.0, "relaxation volume, Å³": 25.1, "atoms around the guest (x y z from it, Å)": "N 1.09 1.05 -1.08; C -1.41 -1.43 -0.73; C 0.72 -1.42 1.42; N -1.46 0.72 1.46; Ti 0.96 0.86 1.78; Ti -1.82 0.87 -0.91; Ti 0.89 -1.81 -0.95; Ti -1.49 -1.54 1.49; Ti 0.72 2.90 -0.70; Ti 0.73 0.71 -2.95; Ti 2.95 0.71 -0.78; C -1.44 2.87 -0.75; C 0.75 2.88 1.45; C -1.44 0.73 -2.91; C 2.90 -1.45 -0.76; N 2.91 0.73 1.46; N 0.75 -1.45 -2.91; Ti -1.41 2.81 1.40; Ti 2.85 -1.45 1.38; Ti -1.43 -1.43 -2.84"}, "path": {"about": "Energies here are r²SCAN's with the quicker settings, over form A, which is the lowest with the final ones. These hops can be repeated without end, and each round advances the guest by 2.14 Å along [1 0 0] on average.", "forms": {"A": {"energy, eV": 0.0, "form": "The guest lies off the sites, 1.07 Å from the nearest. Empty or shared site: Ti (1.1 Å from the guest). An atom of Ti (2.0 Å from the guest) lies off the sites, 1.89 Å from an atom of N."}, "B": {"energy, eV": 0.49, "form": "The guest lies off the sites, 1.33 Å from the nearest. Empty or shared site: Ti (1.3 Å from the guest). An atom of Ti (2.0 Å from the guest) lies off the sites, 1.89 Å from an atom of N."}}, "hops": [{"from": "A", "to": "B", "in which": "the guest moves 1.26 Å", "top, eV": 0.75}, {"from": "B", "to": "B", "in which": "the guest moves 0.58 Å", "top, eV": 0.6}, {"from": "B", "to": "A", "in which": "the guest moves 1.26 Å", "top, eV": 0.75}, {"from": "A", "to": "A", "in which": "the guest moves 0.96 Å", "top, eV": 0.04}]}, "run_times": ["r²SCAN relaxation of the perfect supercell, in our DFT code (128 atoms): 63 s on 16 vCPUs (AMD EPYC).", "r²SCAN single points at the full cutoff, on the fine mesh with a search for lower electronic states, and on the coarse mesh, in our DFT code, 4 runs (128 to 129 atoms): 909 to 1,265 s each on 16 vCPUs (AMD EPYC).", "single points in PBEsol, RPBE, optB86b-vdW, in our DFT code, 2 runs (128 to 129 atoms): 143 to 1,113 s each on 8 vCPUs (AMD EPYC).", "relaxations of a reference crystal or molecule in each functional, in our DFT code, 10 runs (2 to 8 atoms): 5 to 119 s each on 8 vCPUs (AMD EPYC).", "a search for forms and paths with the learned potential PET-OMat-S 1.0, which only proposes structures (129 atoms): 1,003 s on 8 vCPUs (AMD EPYC).", "a stretch of the search for the lowest path, which is many r²SCAN relaxations and elastic bands, in our DFT code, 4 runs (129 atoms): 275 to 3,305 s each on 16 vCPUs (AMD EPYC).", "r²SCAN single points at the full cutoff, on the fine mesh with a search for lower electronic states, and on the coarse mesh, in our DFT code, 2 runs (129 atoms): 615 to 774 s each on 32 vCPUs (AMD EPYC).", "single points in HSE06, in our DFT code (129 atoms): 59 s on one H200."]}